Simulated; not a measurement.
{"series": "Pairs of Ti on a site of Hf with a defect on a site of O in monoclinic HfO2, at the charge +2", "what_changes": "the partner", "about": "These values are gathered from the members' own records, and the series may have further members that aren't given here. A pair of members is compared in the methods that have both. The methods disagree on it if two put it in opposite orders, each by more than any stated margin, and it's otherwise too close to tell if one is within that margin. Signs are counted likewise. A percentage is null where the mean size is within the margin. Agreement between methods doesn't show that they're right.", "quantities": [{"quantity": "the relaxation volume with the Fermi level tied to the conduction band's edge, in Å³", "methods_and_checks": ["Plane-wave PAW DFT, from supercells' stresses, with each method on its own lattice. Against measurements, and as a share of their mean size, HSE06 missed the volumes of 12 dopants in Si, Ge, GaAs and diamond by 20% on average, the pressure shifts of 16 levels in Si, Ge, GaAs and InP by 19%, and the traceless dipoles of 6 defects in Si and diamond by 26%, with every clear sign right. Most of those levels' shifts are largely the band's own. No other host was checked, and so no oxide or nitride."], "members": [{"member": "C on a site of O", "HSE06": -2.3, "DD-r²SCAN": -0.8, "r²SCAN": -1.1}, {"member": "N on a site of O", "HSE06": -2.5, "DD-r²SCAN": -0.6, "r²SCAN": -0.8}, {"member": "a vacancy of O", "HSE06": -4.5, "DD-r²SCAN": -3.3, "r²SCAN": -3.5}], "agreement": {"margin": 0.7, "all methods": {"on_each_member's_sign": {"agree": 2, "disagree": 0, "too_close_to_tell": 1}, "on_each_pair's_order": {"agree": 2, "disagree": 0, "too_close_to_tell": 1}}, "DD-r²SCAN against HSE06": {"on_each_member's_sign": {"agree": 2, "disagree": 0, "too_close_to_tell": 1}, "on_each_pair's_order": {"agree": 2, "disagree": 0, "too_close_to_tell": 1}, "mean_difference": 1.53, "mean_absolute_difference_as_percent_of_the_mean_size": 49.5, "mean_absolute_difference_in_changes_between_members_as_percent_of_their_mean_size": 31.8}, "r²SCAN against HSE06": {"on_each_member's_sign": {"agree": 3, "disagree": 0}, "on_each_pair's_order": {"agree": 2, "disagree": 0, "too_close_to_tell": 1}, "mean_difference": 1.3, "mean_absolute_difference_as_percent_of_the_mean_size": 41.9, "mean_absolute_difference_in_changes_between_members_as_percent_of_their_mean_size": 31.8}}}]}